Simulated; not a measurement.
{"title": "O dissolved in Pd₂Si, between its sites and at its vacancies", "series": ["Light impurities in Pd₂Si, at Pd vacancies", "Light impurities in Pd₂Si, at Si vacancies", "Light impurities in Pd₂Si, between the sites", "O in silicides, at vacancies", "O in silicides, between the sites"], "method": "Plane-wave PAW DFT in VASP 6.6.1, in a neutral periodic cell of the ideal crystal, of fixed size, with no spin–orbit coupling. The supercells have no spin, though PBEsol tested the guest's main structures for a moment. The learned potentials PET-OMat-S 1.0 and PET-MAD-S 1.6 proposed structures and shaped the optimiser's steps, and give none of the values. r²SCAN relaxed them with quicker settings: a coarse 2×2×2 k-mesh, a smearing of 0.2 eV, a cutoff of 400 eV, and softer PAW datasets, some with fewer semicore shells. Those also gave the guest's force constants, by central differences with the host held still. Its final energies are single points at 500 eV, with the recommended or harder datasets, on a 5×5×4 mesh in the coarse mesh's density (Harris's energy), extrapolated from a smearing of 0.1 eV to none. For those each structure was given any symmetry that it had within 0.1 Å, and stretched to those datasets' lattice, which was relaxed at 800 eV. r²SCAN+rVV10, PBEsol and RPBE gave single points at those structures on the coarse mesh, stretched to each one's own lattice (for r²SCAN+rVV10 only to first order, by the pressure), and take r²SCAN's correction for the mesh and its force constants. Each relaxed its own gases and elements.", "search": "Each potential relaxed the guest from starts all over the crystal and within 2.8 Å of each vacancy, and shook the lowest forms. Forms with a neighbour of another element in the vacancy, and the guest at that neighbour's site, were also sought. r²SCAN screened the unlike low ones by single points, and relaxed the likeliest. A lower form can be missed, and the guest meets no other defect or guest. Twenty random cases were searched again, harder and from another seed but with the same potentials. They gave no lower interstitial, and one trap that was 0.04 eV lower. ", "definitions": "A solution energy is that of putting one guest atom in the crystal, in the lowest form found, and is positive where that costs energy. It's static unless it has the zero-point energies, of the guest and the gas alone. At a vacancy the guest may take the empty site or lie beside it, and the removed atom joins its own pure element (face-centred cubic Pd; diamond-cubic Si), so those energies are lower in a crystal that is poor in that element, and the sites are not for one equilibrium. A binding energy is that gained when an interstitial guest meets a vacancy that is already there. A solubility is the guests per host atom in equilibrium with 1 bar of each named gas, for an ideal gas and guests that don't meet. Above about −2 it only says how far the guest's activity must fall for the solution to be dilute, and any compound that the guest forms with the host would cap it. Values at a temperature count the guest's own harmonic vibrations and its equivalent places, but not the host's vibrations, expansion, melting or changes of phase, which can be worth a decade or two. A relaxation volume is the defect's swelling of the crystal at a fixed shape: the rise in the cell's pressure times its volume, over the bulk modulus for an even scaling of the perfect crystal. A free crystal's can differ much where the crystal is anisotropic or its atoms shift under pressure, and a small one even in sign. The strain energy is roughly what the even swelling would release, and hasn't been taken off.", "known_errors": "We found no sound measurement for this sort of guest and host, so these values are unchecked. In tests, a still finer mesh moved solution and binding energies by up to 0.07 eV (6%) in eight cases, harder datasets at 600 eV by up to 0.04 eV (1%) in six, and a self-consistent density moved five solution energies by up to 0.03 eV (1%). Seventeen metals' vacancies were within 3% of a second program's. The fine mesh's own correction can be 0.6 eV (20 to 60%), so the other methods, which borrow it, aren't wholly independent. The cell's size wasn't tested. Relaxation volumes come from the coarse mesh, and were up to 12% off for five interstitials, and probably about 20% for copper's vacancy, though one doubtful test gave 50%.", "doubts": ["Some of these results are doubtful; see the notes after them."], "host": {"name": "Pd₂Si", "structure": "Fe₂P type", "space_group": "P-62m (189)", "r²SCAN lattice constants, Å": [6.475, 6.475, 3.509], "r²SCAN bulk modulus, under a uniform stretch with no relaxation, GPa": 197, "supercell": "108 sites, about 11 Å or more from their images", "formation energy, eV per atom": {"r²SCAN": -0.69, "r²SCAN+rVV10": -0.7, "PBEsol": -0.76, "RPBE": -0.66}, "r²SCAN mean Bader charges, e": {"Pd": -0.39, "Si": 0.77}}, "forms": {"as an interstitial": {"solution energy, eV": {"from O₂ gas": {"static": {"r²SCAN": -0.58, "r²SCAN+rVV10": -0.56, "PBEsol": -0.13, "RPBE": -0.13}, "with zero-point energies": {"r²SCAN": -0.56, "r²SCAN+rVV10": -0.55, "PBEsol": -0.12, "RPBE": -0.12}}, "from H₂O, leaving H₂": {"static": {"r²SCAN": 1.91, "r²SCAN+rVV10": 1.93, "PBEsol": 2.51, "RPBE": 2.23}, "with zero-point energies": {"r²SCAN": 1.67, "r²SCAN+rVV10": 1.69, "PBEsol": 2.27, "RPBE": 2.01}}}, "agreement": "r²SCAN, r²SCAN+rVV10, PBEsol and RPBE put the static solution energy from O₂ gas from -0.58 to -0.13 eV, a spread of 78% of r²SCAN's value.", "log₁₀ of the solubility in this form": {"under O₂": {"100 °C": {"r²SCAN": 3.6, "r²SCAN+rVV10": 3.4, "PBEsol": -3.0, "RPBE": -2.4}, "400 °C": {"r²SCAN": 0.2, "r²SCAN+rVV10": 0.1, "PBEsol": -3.6, "RPBE": -3.1}, "800 °C": {"r²SCAN": -1.3, "r²SCAN+rVV10": -1.3, "PBEsol": -3.7, "RPBE": -3.3}}, "under H₂O and H₂": {"100 °C": {"r²SCAN": -24.7, "r²SCAN+rVV10": -24.9, "PBEsol": -33.4, "RPBE": -29.2}, "400 °C": {"r²SCAN": -14.3, "r²SCAN+rVV10": -14.4, "PBEsol": -19.2, "RPBE": -16.8}, "800 °C": {"r²SCAN": -9.3, "r²SCAN+rVV10": -9.4, "PBEsol": -12.4, "RPBE": -10.9}}}, "r²SCAN's lowest form": {"form": "The guest lies 1.08 Å from the nearest site, which is one of Si. Site with no atom of its own within 0.7 Å: Si (2.5 Å from the guest). An atom of Si (1.7 Å from the guest) lies off the sites, or shares one.", "guest's nearest atoms' distances, Å": {"Si": [1.68, 1.71]}, "guest's Bader charge, e": -1.58, "guest's Bader volume, Å³": 10.6, "quanta of the guest's vibrations, meV": [21, 23, 90], "relaxation volume, Å³": 14.0, "strain energy of the fixed cell, eV": 0.08, "atoms around the guest (x y z from it, Å)": "Si -0.07 -0.23 1.66; Si -0.07 -0.19 -1.69; Pd 2.33 0.45 -0.78; Pd -1.82 1.55 -0.79; Pd 0.81 2.14 1.17; Pd -0.73 -2.52 -0.75; Pd -2.49 -0.62 1.16; Pd 1.50 -2.11 1.15; Pd 0.70 1.97 -2.48; Pd 1.42 -1.93 -2.43; Pd -2.31 -0.62 -2.46; Pd -1.40 1.41 2.82; Pd 2.00 0.17 2.82"}, "other low forms": [{"static energy over that form, eV": {"r²SCAN": 0.12, "r²SCAN+rVV10": 0.08, "PBEsol": -0.11, "RPBE": 0.06}, "in r²SCAN": {"form": "The guest lies 1.75 Å from the nearest site, which is one of Si.", "guest's nearest atoms' distances, Å": {"Si": [1.71, 1.71]}, "guest's Bader charge, e": -1.58, "guest's Bader volume, Å³": 10.8, "quanta of the guest's vibrations, meV": [21, 21, 77], "relaxation volume, Å³": 11.3, "strain energy of the fixed cell, eV": 0.05, "atoms around the guest (x y z from it, Å)": "Si 0.00 0.00 1.71; Si 0.00 0.00 -1.71; Pd -0.63 -2.47 0.00; Pd -1.82 1.78 0.00; Pd 2.45 0.69 0.00; Pd -2.41 -0.41 1.76; Pd 1.56 -1.88 1.76; Pd 0.85 2.29 1.76; Pd -2.41 -0.41 -1.76; Pd 1.56 -1.88 -1.76; Pd 0.85 2.29 -1.76"}}]}, "at the Pd vacancy": {"site": "Pd has 2 kinds of site, and its lowest vacancy found is on the Wyckoff site 3g with or without the guest.", "lone vacancy's formation energy, eV": {"r²SCAN": 1.56, "r²SCAN+rVV10": 1.7, "PBEsol": 1.72, "RPBE": 1.45}, "solution energy, with the making of the vacancy, eV": {"from O₂ gas": {"static": {"r²SCAN": -0.15, "r²SCAN+rVV10": -0.06, "PBEsol": 0.45, "RPBE": 0.24}, "with zero-point energies": {"r²SCAN": -0.13, "r²SCAN+rVV10": -0.04, "PBEsol": 0.48, "RPBE": 0.27}}, "from H₂O, leaving H₂": {"static": {"r²SCAN": 2.33, "r²SCAN+rVV10": 2.43, "PBEsol": 3.09, "RPBE": 2.6}, "with zero-point energies": {"r²SCAN": 2.11, "r²SCAN+rVV10": 2.2, "PBEsol": 2.87, "RPBE": 2.39}}}, "binding energy, eV": {"static": {"r²SCAN": 1.14, "r²SCAN+rVV10": 1.2, "PBEsol": 1.13, "RPBE": 1.08}, "with zero-point energies": {"r²SCAN": 1.13, "r²SCAN+rVV10": 1.19, "PBEsol": 1.12, "RPBE": 1.07}}, "agreement": "r²SCAN, r²SCAN+rVV10, PBEsol and RPBE put the static binding energy from 1.08 to 1.20 eV, a spread of 11% of r²SCAN's value.", "log₁₀ of the vacancies per host atom that would trap half of the guests": {"100 °C": {"r²SCAN": -15.1, "r²SCAN+rVV10": -16.0, "PBEsol": -15.7, "RPBE": -14.3}, "400 °C": {"r²SCAN": -8.3, "r²SCAN+rVV10": -8.8, "PBEsol": -8.7, "RPBE": -7.8}, "800 °C": {"r²SCAN": -5.1, "r²SCAN+rVV10": -5.4, "PBEsol": -5.4, "RPBE": -4.8}}, "in r²SCAN": {"form": "The guest lies 1.2 Å from the nearest site, which is one of Pd. Site with no atom of its own within 0.7 Å: Pd (1.2 Å from the guest).", "guest's nearest atoms' distances, Å": {"Si": [1.71, 1.71]}, "guest's Bader charge, e": -1.58, "guest's Bader volume, Å³": 12.2, "quanta of the guest's vibrations, meV": [29, 48, 77], "relaxation volume, Å³": 5.7, "strain energy of the fixed cell, eV": 0.01, "atoms around the guest (x y z from it, Å)": "Si -0.08 0.76 1.53; Si -0.08 0.76 -1.53; Pd 1.68 -1.02 1.74; Pd 1.68 -1.02 -1.74; Pd 2.44 1.42 0.00; Pd -1.48 2.56 0.00; Pd -2.47 0.54 1.74; Pd -2.47 0.54 -1.74; Si -3.23 -1.00 0.00; Si 0.16 -2.92 1.83; Si 0.16 -2.92 -1.83"}}, "at the Si vacancy": {"site": "Si has 2 kinds of site, and its lowest vacancy found is on the Wyckoff site 2c with or without the guest.", "lone vacancy's formation energy, eV": {"r²SCAN": 2.32, "r²SCAN+rVV10": 2.52, "PBEsol": 2.95, "RPBE": 2.1}, "solution energy, with the making of the vacancy, eV": {"from O₂ gas": {"static": {"r²SCAN": 1.12, "r²SCAN+rVV10": 1.22, "PBEsol": 2.03, "RPBE": 1.41}, "with zero-point energies": {"r²SCAN": 1.13, "r²SCAN+rVV10": 1.23, "PBEsol": 2.03, "RPBE": 1.42}}, "from H₂O, leaving H₂": {"static": {"r²SCAN": 3.61, "r²SCAN+rVV10": 3.71, "PBEsol": 4.66, "RPBE": 3.77}, "with zero-point energies": {"r²SCAN": 3.36, "r²SCAN+rVV10": 3.46, "PBEsol": 4.42, "RPBE": 3.54}}}, "binding energy, eV": {"static": {"r²SCAN": 0.62, "r²SCAN+rVV10": 0.73, "PBEsol": 0.79, "RPBE": 0.56}, "with zero-point energies": {"r²SCAN": 0.63, "r²SCAN+rVV10": 0.74, "PBEsol": 0.8, "RPBE": 0.57}}, "agreement": "r²SCAN, r²SCAN+rVV10, PBEsol and RPBE put the static binding energy from 0.56 to 0.79 eV, a spread of 37% of r²SCAN's value.", "log₁₀ of the vacancies per host atom that would trap half of the guests": {"100 °C": {"r²SCAN": -8.7, "r²SCAN+rVV10": -10.2, "PBEsol": -11.7, "RPBE": -7.9}, "400 °C": {"r²SCAN": -5.0, "r²SCAN+rVV10": -5.8, "PBEsol": -6.7, "RPBE": -4.5}, "800 °C": {"r²SCAN": -3.2, "r²SCAN+rVV10": -3.7, "PBEsol": -4.3, "RPBE": -2.9}}, "in r²SCAN": {"form": "The guest is on a site of Si, 0.67 Å from its centre. Site with no atom of its own within 0.7 Å: Si (2.8 Å from the guest). An atom of Si (1.7 Å from the guest) lies off the sites, or shares one.", "guest's nearest atoms' distances, Å": {"Si": [1.67]}, "guest's Bader charge, e": -1.29, "guest's Bader volume, Å³": 11.3, "quanta of the guest's vibrations, meV": [20, 20, 72], "relaxation volume, Å³": 3.3, "strain energy of the fixed cell, eV": 0.0, "atoms around the guest (x y z from it, Å)": "Si 0.00 0.00 1.67; Pd -2.29 -0.43 -0.70; Pd 1.52 -1.77 -0.70; Pd 0.77 2.20 -0.70; Pd -0.64 -2.36 1.13; Pd -1.72 1.73 1.13; Pd 2.36 0.62 1.13; Pd -0.69 -2.02 -2.52; Pd -1.40 1.60 -2.52; Pd 2.09 0.41 -2.52"}}}, "notes_on_the_results": {"doubts": ["With the guest at the Pd vacancy the whole cell distorts (its far half by 0.10 Å), so its energy may depend much on the cell's size."]}, "run_times": ["a perfect crystal, relaxed in r²SCAN in VASP, 4 runs (1 to 9 atoms): 72 to 520 s each on 32 vCPUs (AMD EPYC, Intel Xeon).", "a perfect crystal, relaxed in PBEsol in VASP, 3 runs (1 to 9 atoms): 35 to 534 s each on 32 vCPUs (AMD EPYC, Intel Xeon).", "a perfect crystal, relaxed in RPBE in VASP, 3 runs (1 to 9 atoms): 33 to 388 s each on 32 vCPUs (AMD EPYC, Intel Xeon).", "a perfect crystal, relaxed in r²SCAN+rVV10 in VASP, 3 runs (1 to 9 atoms): 38 to 1,070 s each on 32 vCPUs (AMD EPYC, Intel Xeon).", "a reference gas, relaxed in r²SCAN in VASP, with its vibrations, 3 runs (2 to 3 atoms): 197 to 478 s each on 16 vCPUs (AMD EPYC).", "a reference gas, relaxed in PBEsol in VASP, with its vibrations, 3 runs (2 to 3 atoms): 195 to 297 s each on 16 vCPUs (AMD EPYC, Intel Xeon).", "a reference gas, relaxed in RPBE in VASP, with its vibrations, 3 runs (2 to 3 atoms): 90 to 297 s each on 16 vCPUs (AMD EPYC, Intel Xeon).", "a reference gas, relaxed in r²SCAN+rVV10 in VASP, with its vibrations, 3 runs (2 to 3 atoms): 550 to 1,077 s each on 16 vCPUs (AMD EPYC).", "single points in r²SCAN and r²SCAN+rVV10 in VASP, with Bader charges by critic2, and r²SCAN's levels on the fine mesh, 10 runs (107 to 109 atoms): 1,600 to 7,751 s each on 32 vCPUs (AMD EPYC, Intel Xeon).", "a PBEsol single point in VASP, on the coarse mesh, 10 runs (107 to 109 atoms): 523 to 723 s each on 16 vCPUs (AMD EPYC, Intel Xeon).", "a RPBE single point in VASP, on the coarse mesh, 10 runs (107 to 109 atoms): 459 to 745 s each on 16 vCPUs (AMD EPYC).", "a search for forms and paths with the learned potential PET-OMat-S 1.0, which only proposes structures (109 atoms): 1,622 s on 8 vCPUs (AMD EPYC).", "a search for forms and paths with the learned potential PET-MAD-S 1.6, which only proposes structures (109 atoms): 2,100 s on 8 vCPUs (AMD EPYC).", "the choice of the next runs, with any further paths from the learned potential PET-OMat-S 1.0, 5 runs: 2 to 242 s each on 4 vCPUs (AMD EPYC, Intel Xeon).", "a r²SCAN single point in VASP, to screen a proposed structure, 50 runs (107 to 109 atoms): 421 to 1,352 s each on 16 vCPUs (AMD EPYC, Intel Xeon).", "a r²SCAN relaxation in VASP, with the guest's force constants, 4 runs (108 to 109 atoms): 2,170 to 3,043 s each on 32 vCPUs (AMD EPYC, Intel Xeon).", "a r²SCAN search for a saddle in VASP, with the guest's force constants and a descent to its ends, 3 runs (109 atoms): 8,878 to 15,502 s each on 32 vCPUs (AMD EPYC, Intel Xeon).", "PBEsol single points in VASP, with and without spin, 4 runs (108 to 109 atoms): 1,995 to 3,138 s each on 16 vCPUs (AMD EPYC).", "a search for single sites' forms with the learned potential PET-MAD-S 1.6, which only proposes structures, 2 runs (107 atoms): 1,439 to 1,622 s each on 4 vCPUs (AMD EPYC).", "a search for single sites' forms with the learned potential PET-OMat-S 1.0, which only proposes structures, 2 runs (107 atoms): 1,088 to 1,209 s each on 4 vCPUs (AMD EPYC).", "a r²SCAN relaxation in VASP, 4 runs (107 atoms): 832 to 959 s each on 32 vCPUs (AMD EPYC, Intel Xeon).", "a search for the guest's forms at a vacancy with the learned potential PET-OMat-S 1.0, which only proposes structures, 4 runs (108 atoms): 269 to 330 s each on 8 vCPUs (AMD EPYC, Intel Xeon).", "a search for the guest's forms at a vacancy with the learned potential PET-MAD-S 1.6, which only proposes structures, 2 runs (108 atoms): 353 to 407 s each on 8 vCPUs (AMD EPYC)."]}